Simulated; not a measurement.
{"material": "F-43m BP(100) on Pnma SrIn₂O₄(001)", "family": "junctions of semiconductors and insulators", "design": {"substrate": "SrIn2O4", "film": "BP", "fit": 1}, "method": "One abrupt interface between two stoichiometric slabs in vacuum, at 0 K, with the film strained to the substrate. Indices are on the axes of each space group's standard setting. Each crystal was relaxed beforehand in r²SCAN+rVV10 in VASP. The learned potential PET-MAD ranked its faces and endings, and with D3 chose the arrangement, and but for magnetic metals and some other magnets set the film's thinning and inner displacements and each slab's far face, which DFT holds as they are. r²SCAN+rVV10 in our DFT code (PAW, 480 eV, dipole correction) relaxed up to 6 Å on each side of the interface, and the same atoms of each slab alone, for up to three pairs of endings. The values are those of the pair with the highest work of separation less the cost of its two cuts, which is the potential's less what the bare slabs gain in DFT. Band edges are those of the unstrained bulk crystals in HSE06, plus any spin–orbit shift from r²SCAN in VASP, lined up by the atoms' potentials in each slab's middle, and followed to the interface along any field there.", "check_against_measurements": {"summary": "The valence offsets were compared with published measurements on 103 pairs, whatever face was measured, and the conduction offsets on 40, many of them derived from measured gaps. They were 0.91 and 0.93 eV off (root mean square). Half of the valence offsets were within 0.38 eV, but 19 missed by over 1 eV, and the worst by 3.9 eV. Sorted afterwards, those with a face that is said to be made neutral by a partly filled plane, or with a warning of a field, did no better than predicting no change, and those with a gap of over 6 eV were about 1.2 eV off. The work and the dipole are unchecked. About a fifth of the library was added after this comparison: most of its magnets, ordered alloys and semimetals, every crystal of over 24 atoms, and those with Pr, Nd or a noble gas.", "properties": {"valence offset": {"bar": "missed, with a mean error in a change of 0.92 eV, against a bar of 0.35 and 1.76 for predicting no change", "least_change_taken_as_resolved": "0.95 eV"}, "conduction offset": {"bar": "missed, with a mean error in a change of 0.70 eV, against a bar of 0.35 and 1.42 for predicting no change", "least_change_taken_as_resolved": "0.95 eV"}}}, "known_limit": "Our DFT code often warns that a k-mesh, which is shifted off Γ, lacks the crystal's symmetry. For 107 bulk crystals with that warning, the HSE06 gaps were within 0.1 eV of VASP's. Its effect on the slabs is untested.", "warnings": ["Only those faces of SrIn₂O₄ that have small cells were tried, so it may have one of lower energy.", "Nothing tests how far the two crystals would react in time, or whether this interface could be grown. Other faces, endings or oxygen contents can give very different values."], "caution": "Some of these results are doubtful; see the notes after them.", "substrate": {"formula": "SrIn2O4", "space_group": "Pnma", "lattice_lengths_A": [9.829, 3.275, 11.516], "face": "(001)", "cells_in_the_ending": 1, "outer_planes_before_relaxing": "O, SrO at 0.7 Å, In₂ at 1.3 Å, O at 1.6 Å", "on_the_relaxed_bare_face": "each element's outermost atom lies at a depth of 0.0 Å for O, 0.7 Å for Sr and 1.0 Å for In", "hse06_gap_eV": 3.49, "r2scan_rvv10_gap_without_spin_orbit_coupling_eV": 2.58, "spin_orbit_coupling_included": true, "bare_ionisation_energy_eV": 6.8, "bare_electron_affinity_eV": 3.31}, "film": {"formula": "BP", "space_group": "F-43m", "lattice_lengths_A": [4.527, 4.527, 4.527], "face": "(100)", "cells_in_the_ending": 2, "outer_planes_before_relaxing": "B, P₂ at 1.1 Å, B₂ at 2.3 Å", "on_the_relaxed_bare_face": "each element's outermost atom lies at a depth of 0.0 Å for B and 0.2 Å for P", "note": "The lattice lengths are the unstrained crystal's, and the bare levels the strained film's.", "hse06_gap_eV": 1.95, "r2scan_rvv10_gap_without_spin_orbit_coupling_eV": 1.38, "spin_orbit_coupling_included": false, "bare_ionisation_energy_eV": 5.64, "bare_electron_affinity_eV": 3.69}, "fit": "6 cells of BP(100) on 2 of SrIn₂O₄(001), with [011] along [010], in 64.4 Å² and 232 atoms; the film is strained by +2.4% and +2.3% in the plane and −1.2% along its normal", "values": {"valence_offset_eV": 2.89, "conduction_offset_eV": 1.35, "work_of_separation_J_per_m2": 2.09, "shortest_distance_across_A": 1.4, "interface_dipole_eV": 1.73, "alignment": "staggered (type II), with the lower conduction edge in SrIn₂O₄ and the higher valence edge in BP"}, "standard_errors": {}, "definitions": {"valence_offset_eV": "The film's valence edge less the substrate's.", "conduction_offset_eV": "The film's conduction edge less the substrate's.", "work_of_separation_J_per_m2": "The energy to part the interface into two relaxed slabs, with the film still strained.", "shortest_distance_across_A": "The shortest distance between an atom of the substrate and one of the film.", "interface_dipole_eV": "How far joining raises the film's levels against the substrate's, from where a common vacuum level puts them."}, "search": ["the learned potential PET-MAD, with D3's dispersion, relaxed 32 placings of 2 pairs of endings, and has a work of separation of 2.08 J/m² for this one", "SrIn₂O₄ ends, before relaxing and in one cell of its face, in O, SrO at 0.7 Å, In₂ at 1.3 Å, O at 1.6 Å", "BP(100) is made neutral by a partly filled outer plane, and ends, before relaxing and in 2 cells of its face, in B, P₂ at 1.1 Å, B₂ at 2.3 Å"], "other_endings": ["in the same DFT with BP ending in P, B₂ at 1.1 Å, P₂ at 2.3 Å, which ranks 0.64 J/m² behind: valence offset +1.69 eV, conduction offset +0.15 eV, dipole +1.20 eV and work of separation 1.11 J/m², with a bare ionisation energy of 6.32 eV for BP and P–O nearest across (its joined cell's furthest atom, of B, moved 0.70 Å; less sure, for a field in a slab, next to no gap in the joined cell and states deep in a bare slab's gap)"], "bonding": "shortest distance across 1.40 Å (B–O, the film's atom first); contacts within 1.17 times their covalent radii and 0.7 Å of both atoms' shortest: B–O 4.7 per nm² at 1.40–1.46 Å, B–In 1.6 per nm² at 2.43 Å, B–Sr 1.6 per nm² at 2.97 Å, P–Sr 6.2 per nm² at 2.97–3.25 Å", "structure": {"cell_A": [[-6.55, 0.0, 0.0], [-3.275, -9.829, 0.0], [0.0, 0.0, 57.6]], "symbols": "O O Sr In In O O O O In In Sr O O O O Sr In In O O O O In In Sr O O O O Sr In In O O O O In In Sr O O O O Sr In In O O O O In In Sr O O O O Sr In In O O O O In In Sr O O O O Sr In In O O O O In In Sr O O O O Sr In In O O O O In In Sr O O O O Sr In In O O O O In In Sr O O B P P B B P P B B P P B B P P B B P P B B P P B B P P B B P P B B P P B B P P B B P P B B P P B B P P B B P P B B P P B B P P B B P P B B P P B B P P B B P P B B P P B B P P B B P P B B P P B B P P B B P P B B P P B B P P B B P P B B P P B", "substrate_atoms": 112, "positions_from_the_learned_potential_A": [[-2.45, -0.12, 6.55], [-4.09, -7.0, 7.15], [-5.73, -2.35, 7.29], [-5.73, -5.83, 7.65], [-4.09, -9.11, 7.53], [-4.1, -4.24, 7.74], [-4.09, -1.35, 8.76], [-5.73, -8.67, 9.14], [-5.73, -5.65, 9.75], [-5.73, -0.78, 10.12], [-4.09, -4.21, 10.13], [-4.09, -7.46, 10.6], [-5.73, -2.91, 10.77], [-4.09, -0.24, 11.41], [-4.09, -5.13, 12.12], [-5.73, -7.8, 12.7], [-4.09, -2.51, 12.87], [-4.09, -9.14, 13.34], [-5.73, -5.71, 13.4], [-5.73, -0.79, 13.76], [-5.73, -3.72, 14.38], [-4.09, -6.11, 14.86], [-4.09, -9.04, 15.48], [-4.09, -4.12, 15.85], [-5.73, -0.69, 15.9], [-5.73, -7.31, 16.38], [-4.09, -2.03, 16.55], [-5.73, -4.69, 17.13], [-5.73, -9.61, 17.88], [-4.09, -6.95, 18.46], [-5.73, -2.4, 18.62], [-5.73, -5.6, 19.1], [-4.09, -9.03, 19.16], [-4.09, -4.12, 19.52], [-4.09, -1.19, 20.14], [-5.73, -8.64, 20.62], [-5.73, -5.71, 21.24], [-5.73, -0.8, 21.6], [-4.09, -4.23, 21.66], [-4.09, -7.43, 22.14], [-5.73, -2.88, 22.31], [-4.09, -0.22, 22.88], [-4.09, -5.06, 23.67], [-5.74, -7.8, 24.25], [-4.08, -2.46, 24.34], [-4.11, -9.15, 24.87], [-5.73, -5.72, 24.89], [-5.76, -0.81, 25.19], [-5.85, -3.75, 25.95], [-4.06, -6.16, 26.25], [-4.0, -9.14, 27.1], [-4.07, -4.04, 27.09], [-5.74, -0.78, 27.3], [-5.6, -7.28, 27.83], [-4.14, -2.02, 27.64], [-5.07, -5.04, 28.66], [-5.73, -0.12, 6.55], [-7.37, -7.0, 7.15], [-2.46, -2.35, 7.29], [-2.46, -5.83, 7.65], [-7.37, -9.11, 7.53], [-7.37, -4.24, 7.74], [-0.82, -1.35, 8.76], [-9.01, -8.67, 9.14], [-2.46, -5.65, 9.75], [-2.46, -0.78, 10.12], [-7.37, -4.21, 10.13], [-7.37, -7.46, 10.6], [-2.46, -2.91, 10.77], [-0.82, -0.24, 11.41], [-7.37, -5.13, 12.12], [-9.01, -7.8, 12.7], [-7.37, -2.51, 12.87], [-7.37, -9.14, 13.34], [-2.46, -5.71, 13.4], [-2.46, -0.79, 13.76], [-2.46, -3.72, 14.38], [-7.37, -6.11, 14.86], [-7.37, -9.04, 15.48], [-7.37, -4.12, 15.85], [-2.46, -0.69, 15.9], [-2.46, -7.31, 16.38], [-0.82, -2.03, 16.55], [-2.46, -4.69, 17.13], [-9.01, -9.61, 17.88], [-7.37, -6.95, 18.46], [-2.46, -2.4, 18.62], [-2.46, -5.6, 19.1], [-7.37, -9.03, 19.16], [-7.37, -4.12, 19.52], [-0.82, -1.19, 20.14], [-9.01, -8.64, 20.62], [-2.46, -5.71, 21.24], [-2.46, -0.8, 21.6], [-7.37, -4.23, 21.66], [-7.37, -7.43, 22.14], [-2.46, -2.88, 22.31], [-0.82, -0.22, 22.88], [-7.36, -5.16, 23.64], [-9.0, -7.81, 24.23], [-7.38, -2.52, 24.36], [-7.37, -9.15, 24.85], [-2.43, -5.74, 24.89], [-2.45, -0.74, 25.42], [-2.34, -3.76, 25.91], [-7.31, -6.11, 26.48], [-7.51, -9.0, 26.98], [-7.38, -4.25, 27.52], [-2.58, -0.55, 27.65], [-8.96, -7.34, 27.9], [-0.76, -2.17, 28.25], [-2.69, -4.96, 28.53], [-3.8, -8.82, 51.05], [-8.6, -8.82, 50.8], [-5.55, -8.82, 50.78], [-8.72, -7.19, 49.6], [-5.44, -7.18, 49.61], [-7.08, -7.19, 48.47], [-3.8, -0.62, 48.47], [-3.8, -8.82, 47.37], [-7.08, -8.82, 47.36], [-8.72, -8.82, 46.25], [-5.44, -8.82, 46.25], [-8.72, -7.18, 45.13], [-5.44, -7.18, 45.13], [-7.08, -7.18, 44.01], [-3.8, -0.63, 44.01], [-7.08, -5.55, 42.89], [-7.08, -8.82, 42.89], [-8.72, -8.82, 41.78], [-5.44, -8.82, 41.78], [-2.17, -0.63, 40.66], [-5.44, -7.18, 40.66], [-7.08, -7.18, 39.54], [-3.8, -0.63, 39.54], [-3.8, -8.82, 38.42], [-7.08, -8.82, 38.42], [-8.72, -8.82, 37.3], [-5.44, -8.82, 37.3], [-8.72, -7.18, 36.19], [-5.44, -7.18, 36.19], [-7.08, -7.18, 35.06], [-3.8, -0.62, 35.06], [-3.8, -8.83, 33.95], [-7.07, -8.8, 33.92], [-8.73, -8.82, 32.81], [-5.41, -8.8, 32.8], [-2.12, -0.66, 31.75], [-5.5, -0.7, 31.8], [-7.02, -7.63, 30.46], [-3.86, -1.08, 30.79], [-6.55, -9.45, 29.76], [-3.8, -2.27, 51.05], [-2.05, -2.27, 50.8], [-5.55, -2.27, 50.78], [-2.17, -0.63, 49.6], [-5.44, -0.63, 49.61], [-0.53, -0.64, 48.47], [-7.08, -3.9, 48.47], [-3.8, -2.27, 47.37], [-7.08, -2.27, 47.36], [-2.17, -2.27, 46.25], [-5.44, -2.27, 46.25], [-2.17, -0.63, 45.13], [-5.44, -0.63, 45.13], [-0.53, -0.63, 44.01], [-7.08, -3.91, 44.01], [-3.8, -8.82, 42.89], [-7.08, -2.27, 42.89], [-2.17, -2.27, 41.78], [-5.44, -2.27, 41.78], [-5.44, -3.91, 40.66], [-5.44, -0.63, 40.66], [-0.53, -0.63, 39.54], [-7.08, -3.91, 39.54], [-3.8, -2.27, 38.42], [-7.08, -2.27, 38.42], [-2.17, -2.27, 37.3], [-5.44, -2.27, 37.3], [-2.17, -0.63, 36.19], [-5.44, -0.63, 36.19], [-0.53, -0.62, 35.1], [-7.08, -3.93, 35.09], [-3.81, -2.27, 33.98], [-7.09, -2.27, 34.05], [-2.12, -2.27, 32.92], [-5.5, -2.28, 32.94], [-5.5, -3.84, 31.75], [-2.13, -3.84, 31.75], [-0.5, -0.52, 30.57], [-7.09, -3.88, 30.54], [-7.15, -2.19, 29.64], [-7.07, -5.54, 51.05], [-5.32, -5.55, 50.8], [-2.28, -5.55, 50.78], [-5.44, -3.91, 49.6], [-2.17, -3.9, 49.61], [-3.8, -3.92, 48.47], [-3.8, -7.18, 48.47], [-7.08, -5.55, 47.37], [-3.8, -5.55, 47.36], [-5.44, -5.55, 46.25], [-2.17, -5.55, 46.25], [-5.44, -3.91, 45.13], [-2.17, -3.91, 45.13], [-3.8, -3.91, 44.01], [-3.8, -7.18, 44.01], [-3.8, -2.27, 42.89], [-3.8, -5.55, 42.89], [-5.44, -5.55, 41.78], [-2.17, -5.55, 41.78], [-8.72, -7.18, 40.66], [-2.17, -3.91, 40.66], [-3.8, -3.91, 39.54], [-3.8, -7.18, 39.54], [-7.08, -5.55, 38.42], [-3.8, -5.55, 38.42], [-5.44, -5.55, 37.3], [-2.17, -5.55, 37.3], [-5.44, -3.91, 36.19], [-2.17, -3.91, 36.19], [-3.8, -3.93, 35.05], [-3.8, -7.18, 35.05], [-7.08, -5.54, 33.94], [-3.8, -5.57, 33.89], [-5.47, -5.55, 32.78], [-2.12, -5.57, 32.77], [-8.7, -7.24, 31.6], [-5.41, -7.18, 31.61], [-3.81, -3.57, 30.77], [-3.79, -6.89, 30.52], [-3.85, -5.07, 29.41]], "relaxed_positions_A": [[-2.45, -0.12, 6.55], [-4.09, -7.0, 7.15], [-5.73, -2.35, 7.29], [-5.73, -5.83, 7.65], [-4.09, -9.11, 7.53], [-4.1, -4.24, 7.74], [-4.09, -1.35, 8.76], [-5.73, -8.67, 9.14], [-5.73, -5.65, 9.75], [-5.73, -0.78, 10.12], [-4.09, -4.21, 10.13], [-4.09, -7.46, 10.6], [-5.73, -2.91, 10.77], [-4.09, -0.24, 11.41], [-4.09, -5.13, 12.12], [-5.73, -7.8, 12.7], [-4.09, -2.51, 12.87], [-4.09, -9.14, 13.34], [-5.73, -5.71, 13.4], [-5.73, -0.79, 13.76], [-5.73, -3.72, 14.38], [-4.09, -6.11, 14.86], [-4.09, -9.04, 15.48], [-4.09, -4.12, 15.85], [-5.73, -0.69, 15.9], [-5.73, -7.31, 16.38], [-4.09, -2.03, 16.55], [-5.73, -4.69, 17.13], [-5.73, -9.61, 17.88], [-4.09, -6.95, 18.46], [-5.73, -2.4, 18.62], [-5.73, -5.6, 19.1], [-4.09, -9.03, 19.16], [-4.09, -4.12, 19.52], [-4.09, -1.19, 20.14], [-5.73, -8.64, 20.62], [-5.73, -5.71, 21.24], [-5.73, -0.8, 21.6], [-4.09, -4.23, 21.66], [-4.09, -7.43, 22.14], [-5.73, -2.88, 22.31], [-4.09, -0.22, 22.88], [-4.09, -5.08, 23.64], [-5.74, -7.8, 24.21], [-4.08, -2.47, 24.37], [-4.11, -9.15, 24.87], [-5.73, -5.72, 24.89], [-5.77, -0.81, 25.2], [-5.83, -3.76, 25.94], [-4.06, -6.18, 26.21], [-4.02, -9.13, 27.06], [-4.06, -4.04, 27.1], [-5.75, -0.77, 27.31], [-5.61, -7.3, 27.82], [-4.13, -2.01, 27.62], [-5.09, -5.08, 28.63], [-5.73, -0.12, 6.55], [-7.37, -7.0, 7.15], [-2.46, -2.35, 7.29], [-2.46, -5.83, 7.65], [-7.37, -9.11, 7.53], [-7.37, -4.24, 7.74], [-0.82, -1.35, 8.76], [-9.01, -8.67, 9.14], [-2.46, -5.65, 9.75], [-2.46, -0.78, 10.12], [-7.37, -4.21, 10.13], [-7.37, -7.46, 10.6], [-2.46, -2.91, 10.77], [-0.82, -0.24, 11.41], [-7.37, -5.13, 12.12], [-9.01, -7.8, 12.7], [-7.37, -2.51, 12.87], [-7.37, -9.14, 13.34], [-2.46, -5.71, 13.4], [-2.46, -0.79, 13.76], [-2.46, -3.72, 14.38], [-7.37, -6.11, 14.86], [-7.37, -9.04, 15.48], [-7.37, -4.12, 15.85], [-2.46, -0.69, 15.9], [-2.46, -7.31, 16.38], [-0.82, -2.03, 16.55], [-2.46, -4.69, 17.13], [-9.01, -9.61, 17.88], [-7.37, -6.95, 18.46], [-2.46, -2.4, 18.62], [-2.46, -5.6, 19.1], [-7.37, -9.03, 19.16], [-7.37, -4.12, 19.52], [-0.82, -1.19, 20.14], [-9.01, -8.64, 20.62], [-2.46, -5.71, 21.24], [-2.46, -0.8, 21.6], [-7.37, -4.23, 21.66], [-7.37, -7.43, 22.14], [-2.46, -2.88, 22.31], [-0.82, -0.22, 22.88], [-7.36, -5.17, 23.62], [-9.0, -7.81, 24.2], [-7.38, -2.53, 24.4], [-7.37, -9.15, 24.85], [-2.43, -5.73, 24.88], [-2.45, -0.74, 25.39], [-2.34, -3.77, 25.89], [-7.31, -6.11, 26.46], [-7.5, -9.01, 26.98], [-7.36, -4.29, 27.59], [-2.58, -0.56, 27.65], [-8.98, -7.35, 27.87], [-0.79, -2.15, 28.23], [-2.71, -5.01, 28.5], [-3.8, -8.81, 51.04], [-8.6, -8.81, 50.78], [-5.55, -8.81, 50.77], [-8.72, -7.17, 49.59], [-5.44, -7.17, 49.59], [-7.08, -7.18, 48.46], [-3.8, -0.61, 48.46], [-3.8, -8.81, 47.35], [-7.08, -8.81, 47.34], [-8.72, -8.81, 46.23], [-5.44, -8.81, 46.23], [-8.72, -7.17, 45.11], [-5.44, -7.17, 45.11], [-7.08, -7.17, 43.99], [-3.8, -0.62, 43.99], [-7.08, -5.53, 42.88], [-7.08, -8.81, 42.88], [-8.72, -8.81, 41.76], [-5.44, -8.81, 41.76], [-2.17, -0.62, 40.64], [-5.44, -7.17, 40.64], [-7.08, -7.17, 39.52], [-3.8, -0.62, 39.52], [-3.8, -8.81, 38.41], [-7.08, -8.81, 38.41], [-8.72, -8.81, 37.29], [-5.44, -8.81, 37.29], [-8.72, -7.17, 36.17], [-5.44, -7.17, 36.17], [-7.08, -7.16, 35.04], [-3.8, -0.61, 35.04], [-3.8, -8.81, 33.92], [-7.07, -8.79, 33.9], [-8.73, -8.81, 32.79], [-5.42, -8.79, 32.77], [-2.1, -0.62, 31.69], [-5.48, -0.68, 31.78], [-7.05, -7.53, 30.41], [-3.86, -0.99, 30.75], [-6.58, -9.36, 29.72], [-3.8, -2.25, 51.04], [-2.05, -2.25, 50.78], [-5.55, -2.25, 50.77], [-2.17, -0.62, 49.59], [-5.44, -0.61, 49.59], [-0.53, -0.62, 48.46], [-7.08, -3.88, 48.46], [-3.8, -2.26, 47.35], [-7.08, -2.25, 47.34], [-2.17, -2.25, 46.23], [-5.44, -2.25, 46.23], [-2.17, -0.62, 45.11], [-5.44, -0.62, 45.11], [-0.53, -0.62, 43.99], [-7.08, -3.89, 43.99], [-3.8, -8.81, 42.88], [-7.08, -2.25, 42.88], [-2.17, -2.25, 41.76], [-5.44, -2.25, 41.76], [-5.44, -3.89, 40.64], [-5.44, -0.62, 40.64], [-0.53, -0.62, 39.52], [-7.08, -3.89, 39.52], [-3.8, -2.25, 38.41], [-7.08, -2.25, 38.41], [-2.17, -2.25, 37.29], [-5.44, -2.25, 37.29], [-2.17, -0.62, 36.17], [-5.44, -0.62, 36.17], [-0.53, -0.6, 35.07], [-7.09, -3.91, 35.07], [-3.8, -2.26, 33.93], [-7.09, -2.25, 34.01], [-2.12, -2.25, 32.85], [-5.5, -2.27, 32.89], [-5.49, -3.84, 31.71], [-2.15, -3.84, 31.7], [-0.43, -0.47, 30.5], [-7.1, -3.87, 30.47], [-7.15, -2.16, 29.61], [-7.08, -5.53, 51.04], [-5.32, -5.53, 50.78], [-2.28, -5.53, 50.77], [-5.44, -3.89, 49.59], [-2.17, -3.89, 49.59], [-3.8, -3.9, 48.46], [-3.8, -7.16, 48.46], [-7.08, -5.53, 47.35], [-3.8, -5.53, 47.34], [-5.44, -5.53, 46.23], [-2.17, -5.53, 46.23], [-5.44, -3.89, 45.11], [-2.17, -3.89, 45.11], [-3.8, -3.89, 43.99], [-3.8, -7.17, 43.99], [-3.8, -2.25, 42.88], [-3.8, -5.53, 42.88], [-5.44, -5.53, 41.76], [-2.17, -5.53, 41.76], [-8.72, -7.17, 40.64], [-2.17, -3.89, 40.64], [-3.8, -3.89, 39.52], [-3.8, -7.17, 39.52], [-7.08, -5.53, 38.41], [-3.8, -5.53, 38.41], [-5.44, -5.53, 37.29], [-2.17, -5.53, 37.29], [-5.44, -3.89, 36.17], [-2.17, -3.89, 36.17], [-3.8, -3.91, 35.03], [-3.8, -7.17, 35.03], [-7.08, -5.53, 33.92], [-3.8, -5.55, 33.86], [-5.48, -5.53, 32.75], [-2.13, -5.55, 32.74], [-8.7, -7.22, 31.58], [-5.42, -7.16, 31.58], [-3.82, -3.63, 30.72], [-3.8, -6.9, 30.49], [-3.86, -5.1, 29.39]], "largest_force_eV_per_A": 0.079}, "notes_on_the_results": {"warnings": ["BP's bare levels, and so the dipole, are those of its partly filled plane, and may be far from a real surface's. So may the line-up, where the crystals hardly bond."]}, "run_times": ["structure search with the learned potential PET-MAD and D3 (232 atoms): 734 s on 16 vCPUs (AMD EPYC).", "r²SCAN+rVV10 potentials and edges of a bulk crystal in our DFT code, 2 runs (2 to 28 atoms): 6 to 10 s each on 16 vCPUs (AMD EPYC, Intel Xeon).", "HSE06 band edges of a bulk crystal in our DFT code (28 atoms): 8 s on 60 vCPUs (AMD EPYC).", "HSE06 band edges of a bulk crystal in our DFT code (2 atoms): 7 s on 16 vCPUs (Intel Xeon).", "r²SCAN+rVV10 relaxation of a slab in our DFT code, 5 runs (112 to 232 atoms): 130 to 2,467 s each on 16 vCPUs (Intel Xeon).", "r²SCAN+rVV10 single point of a slab in our DFT code, 5 runs (112 to 232 atoms): 44 to 674 s each on 16 vCPUs (AMD EPYC, Intel Xeon)."]}